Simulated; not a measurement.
{"formula": "EuNb6Cl18", "space_group": "R-3", "property": "a calculation that gave no result", "of": {"calculation": "the analysis of the Fermi level"}, "method": {"name": "the analysis of the Fermi level, for the crystal as relaxed in r²SCAN+rVV10", "program": "dft"}, "notes": ["The remaining notes are on the crystal's structure and ground state.", "r²SCAN can make the volume of a compound of divalent Eu 5% too small."], "caution": "The crystal's structure or ground state is in some doubt; see the notes after the results.", "structure": {"cell": {"a": 9.269, "c": 25.642}, "sites": [["Eu", "3a", 0, 0, 0], ["Nb", "18f", 0.0343, 0.2004, 0.5476], ["Cl", "18f", 0.0416, 0.2646, 0.9379], ["Cl", "18f", 0.0392, 0.2294, 0.3911], ["Cl", "18f", 0.0651, 0.247, 0.1668]], "relaxed_in": "r²SCAN+rVV10", "starting_structure": "a guess, made by putting other elements into another crystal's structure, and relaxing or resizing it with learned potentials"}, "ground_state": {"method": "r²SCAN+rVV10", "program": "dft", "energy_above_hull_meV_per_atom": 33, "magnetic_order": "ferrimagnetic", "kind_of_order_is_decided_in_this_method": false}, "notes_on_the_results": {"notes": ["The DFT code has no result, since this run didn't finish.", "The remaining notes are on the crystal's structure and ground state.", "The magnetic order is undecided, since the lowest states are too close to rank with confidence.", "A non-collinear magnetic order, of which none was calculated, is likely to be lower.", "The ground state's Fermi level lies less than 0.1 eV above a gap of about 0.4 eV, with 2 electrons between them for every 50 atoms, and about 0.2 eV below a gap of about 0.8 eV, with 4 holes between them for every 50 atoms. r²SCAN puts europium's filled 4f states too high, which often closes a gap, and then makes its magnetic order unreliable. In that functional the crystal's electrons nearly fill whole bands, so the real one may well be a semiconductor.", "r²SCAN+rVV10 can choose the wrong magnetic order in a metal."]}, "run_times": {"this_calculation": ["r²SCAN+rVV10 single point with density of states (50 atoms, 60 k-points, 320-point k-mesh for the density of states, spin-polarised): 2.2 h on 32 vCPUs (Intel Xeon).", "r²SCAN+rVV10 single point with density of states, with its SCF unconverged, 2 runs (50 atoms, 196 k-points, 320-point k-mesh for the density of states, spin-polarised): 63 min to 2.5 h each on 32 vCPUs (Intel Xeon).", "r²SCAN+rVV10 single point with density of states, out of memory (50 atoms, 196 k-points, 320-point k-mesh for the density of states, spin-polarised): 4 s on 32 vCPUs (Intel Xeon).", "Together these used 184 vCPU-hours."]}}